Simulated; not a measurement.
{"material": "P4₂/mnm IrO₂(100) on Pnma La₂TiO₅(001)", "family": "metals on semiconductors and insulators", "design": {"substrate": "La2TiO5", "film": "IrO2", "fit": 1}, "method": "One abrupt interface between two stoichiometric slabs in vacuum, at 0 K, with the film strained to the substrate. Indices are on the axes of each space group's standard setting. Each crystal was relaxed beforehand in r²SCAN+rVV10 in VASP. The learned potential PET-MAD ranked its faces and endings, and with D3 chose the arrangement, and but for magnetic metals and some other magnets set the film's thinning and inner displacements and each slab's far face, which DFT holds as they are. r²SCAN+rVV10 in our DFT code (PAW, 480 eV, dipole correction) relaxed up to 6 Å on each side of the interface, and the same atoms of each slab alone, for up to three pairs of endings. The values are those of the pair with the highest work of separation less the cost of its two cuts, which is the potential's less what the bare slabs gain in DFT. Band edges are those of the unstrained bulk crystals in HSE06, plus any spin–orbit shift from r²SCAN in VASP, lined up by the atoms' potentials in each slab's middle, and followed to the interface along any field there.", "check_against_measurements": {"summary": "The barriers were compared with published measurements on 249 pairs, whatever face was measured and with a pair's two barriers related by its measured gap, and were 0.45 eV off for electrons and 0.53 for holes (root mean square), with the largest misses on wide gaps. Their differences between two substrates under one metal beat predicting none, though for electrons only narrowly without the gaps of over 5 eV, but those between two metals on one substrate didn't: they were 0.44 eV off against 0.38, though 70% of those measured at 0.2 eV or more had the right sign. The works were compared with those of 62 pairs, mostly from liquid drops on ceramics or glass and then raised by 28% (the median by which the solid metals' calculated surface energies exceed their liquids' measured surface tensions), and were 0.76 J/m² too high on average, most of all on nitrides, SiC and diamond, and their differences were worse than predicting none (1.04 against 0.54 J/m²). The dipole is unchecked. Where two metals' barriers were calculated to differ by 0.65 eV or more, the measured difference was typically a third of that, so a ranking of metals is the calculation's, and may not hold in real contacts. The 25 electron barriers that were calculated at 0.6 eV or less, with 1.5 eV or more for holes, were 0.5 eV too low on average. About a fifth of the library was added after this comparison: most of its magnets, ordered alloys and semimetals, every crystal of over 24 atoms, and those with Pr, Nd or a noble gas. Eleven electron barriers with those metals, seven of them Cr's, were then 0.77 eV off, or 0.43 without Cr on BN, which was 2.2 eV too low. Three more were stopped unfinished.", "properties": {"electron barrier": {"bar": "missed, with an error in a change of substrate of 0.63 eV, against a bar of 0.40 and 1.31 for predicting no change", "least_change_taken_as_resolved": "0.65 eV"}, "hole barrier": {"bar": "missed, with an error in a change of substrate of 0.80 eV, against a bar of 0.40 and 1.71 for predicting no change", "least_change_taken_as_resolved": "0.8 eV"}}, "failed": {"a barrier's change between two metals on one substrate": "an error of 0.44 eV, against a bar of 0.40 and 0.38 for predicting no change", "work of separation": "an error in a change of 1.04 J/m², against a bar of 0.45 and 0.54 for predicting no change"}}, "known_limit": "Against measurements of liquid metals on crystals with a gap, this method's works of separation did worse than predicting no change. They are those of ideal, clean faces, and can be many times the measured ones, above all on diamond, SiC and nitrides.", "warnings": ["Only those faces of La₂TiO₅ that have small cells were tried, so it may have one of lower energy.", "Nothing tests how far the two crystals would react in time, or whether this interface could be grown. Other faces, endings or oxygen contents can give very different values."], "caution": "Some of these results are doubtful; see the notes after them.", "substrate": {"formula": "La2TiO5", "space_group": "Pnma", "lattice_lengths_A": [10.996, 3.919, 11.378], "face": "(001)", "cells_in_the_ending": 1, "outer_planes_before_relaxing": "O, La at 0.3 Å, TiO₂ at 1.0 Å, O at 1.5 Å", "on_the_relaxed_bare_face": "each element's outermost atom lies at a depth of 0.0 Å for O, 0.4 Å for La and 0.9 Å for Ti", "hse06_gap_eV": 5.09, "r2scan_rvv10_gap_without_spin_orbit_coupling_eV": 3.82, "spin_orbit_coupling_included": true, "bare_ionisation_energy_eV": 6.31, "bare_electron_affinity_eV": 1.21}, "film": {"formula": "IrO2", "space_group": "P4_2/mnm", "lattice_lengths_A": [4.47, 4.47, 3.159], "face": "(100)", "cells_in_the_ending": 1, "outer_planes_before_relaxing": "O, Ir at 0.9 Å, O at 1.7 Å, O at 2.2 Å", "on_the_relaxed_bare_face": "each element's outermost atom lies at a depth of 0.0 Å for O and 0.9 Å for Ir", "note": "The lattice lengths are the unstrained crystal's, and the bare levels the strained film's.", "bare_work_function_eV": 6.21}, "fit": "6 cells of IrO₂(100) on 2 of La₂TiO₅(001), with [01-2] along [010], in 86.2 Å² and 236 atoms; the film is strained by +1.3% and +0.4% in the plane and −1.0% along its normal", "values": {"electron_barrier_eV": 2.74, "hole_barrier_eV": 2.35, "work_of_separation_J_per_m2": 2.0, "shortest_distance_across_A": 1.86, "interface_dipole_eV": 2.25}, "standard_errors": {}, "definitions": {"electron_barrier_eV": "The substrate's conduction edge less the Fermi level.", "hole_barrier_eV": "The Fermi level less the substrate's valence edge.", "work_of_separation_J_per_m2": "The energy to part the interface into two relaxed slabs, with the film still strained.", "shortest_distance_across_A": "The shortest distance between an atom of the substrate and one of the film.", "interface_dipole_eV": "How far joining raises the film's levels against the substrate's, from where a common vacuum level puts them."}, "search": ["the learned potential PET-MAD, with D3's dispersion, relaxed 48 placings of 3 pairs of endings, and has a work of separation of 1.92 J/m² for this one", "La₂TiO₅ ends, before relaxing and in one cell of its face, in O, La at 0.3 Å, TiO₂ at 1.0 Å, O at 1.5 Å", "IrO₂ ends, before relaxing and in one cell of its face, in O, Ir at 0.9 Å, O at 1.7 Å, O at 2.2 Å"], "other_endings": ["in the same DFT with La₂TiO₅ ending in O, La at 0.5 Å, O at 0.8 Å, TiO at 2.6 Å (the cut goes through a plane of TiO₂, and leaves it partly filled, with O), which ranks 0.81 J/m² behind: electron barrier 1.98 eV, hole barrier 3.12 eV, dipole +3.89 eV and work of separation 1.29 J/m², with a bare ionisation energy of 5.44 eV for La₂TiO₅ and Ir–O nearest across (its joined cell's furthest atom, of O, moved 2.38 Å; less sure, for a rearranged joined cell, a rearranged bare slab and the start of a reaction or of mixing)", "in the same DFT with La₂TiO₅ ending in La, O at 0.3 Å, TiO₂ at 2.0 Å, O at 2.6 Å, which ranks 1.08 J/m² behind: electron barrier 3.68 eV, hole barrier 1.41 eV, dipole +2.20 eV and work of separation 0.96 J/m², with a bare ionisation energy of 5.42 eV for La₂TiO₅ and Ir–O nearest across (its joined cell's furthest atom, of O, moved 2.79 Å; less sure, for a rearranged joined cell, a rearranged bare slab, the start of a reaction or of mixing and an unsettled relaxation)"], "bonding": "shortest distance across 1.86 Å (Ir–O, the film's atom first); contacts within 1.17 times their covalent radii and 0.7 Å of both atoms' shortest: Ir–O 4.6 per nm² at 1.86–2.08 Å, O–Ti 2.3 per nm² at 1.94–1.96 Å, O–La 8.1 per nm² at 2.34–3.09 Å, Ir–La 1.2 per nm² at 2.91 Å", "structure": {"cell_A": [[7.839, 0.0, 0.0], [0.0, 10.996, 0.0], [0.0, 0.0, 50.4]], "symbols": "O La O O Ti O La O O La O Ti O O La O O La O O Ti O La O O La O Ti O O La O O La O O Ti O La O O La O Ti O O La O O La O O Ti O La O O La O Ti O O La O O La O O Ti O La O O La O Ti O O La O O La O O Ti O La O O La O Ti O O La O O La O O Ti O La O O La O Ti O O La O O La O O Ti O La O O La O Ti O O La O O Ir O O Ir O O Ir O O Ir O O Ir O O Ir O O Ir O O Ir O O Ir O O Ir O O Ir O O Ir O O Ir O O Ir O O Ir O O Ir O O Ir O O Ir O O Ir O O Ir O O Ir O O Ir O O Ir O O Ir O O Ir O O Ir O O Ir O O Ir O O Ir O O Ir O O Ir O O Ir O O Ir O O Ir O O Ir O O Ir O", "substrate_atoms": 128, "positions_from_the_learned_potential_A": [[2.94, 2.51, 7.4], [0.98, 3.83, 7.63], [2.94, 5.24, 8.27], [2.95, 8.78, 7.97], [0.97, 8.96, 8.4], [0.98, 10.55, 9.11], [2.94, 1.13, 9.31], [0.98, 2.5, 9.53], [0.98, 7.91, 9.83], [2.94, 6.41, 10.14], [0.98, 5.17, 10.92], [0.99, 3.42, 11.21], [2.94, 2.94, 11.22], [2.94, 10.93, 11.47], [0.98, 9.54, 11.9], [2.94, 8.01, 12.21], [0.98, 3.0, 12.99], [2.94, 1.49, 13.3], [0.98, 0.09, 13.77], [0.98, 8.11, 14.02], [2.94, 7.63, 14.06], [2.94, 5.91, 14.54], [0.98, 4.45, 15.05], [2.94, 3.09, 15.21], [2.94, 8.59, 15.69], [0.98, 9.94, 15.85], [2.94, 0.41, 16.36], [2.94, 2.13, 16.84], [0.98, 2.61, 16.88], [0.98, 5.59, 17.13], [2.94, 6.99, 17.6], [0.98, 8.5, 17.9], [2.94, 2.49, 18.68], [0.98, 4.0, 18.99], [2.94, 5.41, 19.46], [2.94, 8.38, 19.71], [0.98, 8.87, 19.75], [0.98, 10.59, 20.23], [2.94, 1.05, 20.73], [0.98, 2.41, 20.9], [0.98, 7.91, 21.38], [2.94, 6.55, 21.54], [0.98, 5.09, 22.05], [0.98, 3.37, 22.53], [2.94, 2.88, 22.56], [2.94, 10.9, 22.82], [0.98, 9.5, 23.29], [2.94, 7.99, 23.59], [0.98, 2.85, 24.3], [2.9, 1.4, 24.72], [1.03, 10.95, 25.15], [0.99, 7.55, 25.23], [2.84, 7.52, 25.37], [3.18, 5.75, 25.26], [1.05, 4.74, 25.79], [2.59, 2.89, 26.85], [2.85, 8.59, 27.03], [0.82, 9.89, 27.92], [3.11, 0.54, 28.89], [3.11, 2.35, 28.53], [0.71, 2.38, 29.1], [1.49, 5.85, 27.59], [3.04, 6.9, 28.89], [0.8, 8.04, 29.4], [6.86, 2.51, 7.4], [4.9, 3.83, 7.63], [6.86, 5.24, 8.27], [6.87, 8.78, 7.97], [4.89, 8.96, 8.4], [4.9, 10.55, 9.11], [6.86, 1.13, 9.31], [4.9, 2.5, 9.53], [4.9, 7.91, 9.83], [6.86, 6.41, 10.14], [4.9, 5.17, 10.92], [4.91, 3.42, 11.21], [6.86, 2.94, 11.22], [6.86, 10.93, 11.47], [4.9, 9.54, 11.9], [6.86, 8.01, 12.21], [4.9, 3.0, 12.99], [6.86, 1.49, 13.3], [4.9, 0.09, 13.77], [4.9, 8.11, 14.02], [6.86, 7.63, 14.06], [6.86, 5.91, 14.54], [4.9, 4.45, 15.05], [6.86, 3.09, 15.21], [6.86, 8.59, 15.69], [4.9, 9.94, 15.85], [6.86, 0.41, 16.36], [6.86, 2.13, 16.84], [4.9, 2.61, 16.88], [4.9, 5.59, 17.13], [6.86, 6.99, 17.6], [4.9, 8.5, 17.9], [6.86, 2.49, 18.68], [4.9, 4.0, 18.99], [6.86, 5.41, 19.46], [6.86, 8.38, 19.71], [4.9, 8.87, 19.75], [4.9, 10.59, 20.23], [6.86, 1.05, 20.73], [4.9, 2.41, 20.9], [4.9, 7.91, 21.38], [6.86, 6.55, 21.54], [4.9, 5.09, 22.05], [4.9, 3.37, 22.53], [6.86, 2.88, 22.56], [6.86, 10.9, 22.82], [4.9, 9.5, 23.29], [6.86, 7.99, 23.59], [4.91, 2.89, 24.35], [6.9, 1.36, 24.83], [4.85, 0.05, 25.22], [4.91, 8.17, 25.38], [6.73, 7.59, 25.38], [6.69, 5.84, 25.74], [4.82, 4.35, 26.34], [7.09, 3.28, 26.76], [6.96, 8.5, 26.99], [4.9, 9.89, 27.36], [6.93, 0.55, 27.3], [6.86, 2.11, 28.17], [4.89, 2.51, 27.98], [4.9, 5.83, 28.02], [7.16, 6.35, 28.36], [6.13, 9.77, 29.34], [3.69, 6.56, 43.0], [5.31, 6.1, 42.01], [4.54, 7.76, 41.19], [4.52, 5.0, 40.66], [2.72, 5.21, 39.81], [6.13, 7.25, 38.95], [3.52, 6.33, 38.42], [5.33, 6.13, 37.57], [4.53, 7.77, 36.76], [4.53, 5.02, 36.17], [2.71, 5.21, 35.34], [6.13, 7.25, 34.52], [3.51, 6.35, 33.96], [5.32, 6.15, 33.12], [4.56, 7.83, 32.3], [4.51, 5.05, 31.69], [2.64, 5.15, 30.99], [6.1, 7.22, 30.25], [3.69, 1.06, 43.0], [5.31, 0.6, 42.01], [4.54, 2.27, 41.19], [4.52, 10.5, 40.66], [2.72, 10.71, 39.81], [6.13, 1.75, 38.95], [3.52, 0.83, 38.42], [5.33, 0.63, 37.57], [4.53, 2.27, 36.76], [4.53, 10.52, 36.17], [2.72, 10.71, 35.36], [6.11, 1.73, 34.53], [3.52, 0.79, 33.94], [5.34, 0.62, 33.09], [4.48, 2.22, 32.28], [4.58, 10.56, 31.61], [2.71, 10.69, 30.76], [6.16, 1.8, 30.01], [6.3, 4.73, 43.0], [0.09, 4.26, 42.01], [7.15, 5.93, 41.19], [7.13, 3.17, 40.66], [5.33, 3.38, 39.81], [0.91, 5.42, 38.95], [6.13, 4.5, 38.42], [0.1, 4.29, 37.57], [7.14, 5.94, 36.76], [7.15, 3.19, 36.17], [5.31, 3.38, 35.35], [0.89, 5.4, 34.53], [6.08, 4.49, 33.95], [0.05, 4.27, 33.15], [7.16, 5.95, 32.38], [7.15, 3.22, 31.67], [5.29, 3.34, 30.96], [0.82, 5.45, 30.2], [6.3, 10.22, 43.0], [0.09, 9.76, 42.01], [7.15, 0.43, 41.19], [7.13, 8.66, 40.66], [5.33, 8.88, 39.81], [0.91, 10.91, 38.95], [6.13, 10.0, 38.42], [0.1, 9.79, 37.57], [7.14, 0.44, 36.76], [7.15, 8.69, 36.17], [5.34, 8.89, 35.35], [0.92, 10.92, 34.54], [6.15, 10.01, 33.95], [0.14, 9.85, 33.12], [7.18, 0.49, 32.32], [7.17, 8.77, 31.75], [5.4, 8.95, 30.85], [0.84, 10.84, 30.09], [1.07, 2.89, 43.0], [2.7, 2.43, 42.01], [1.92, 4.1, 41.19], [1.91, 1.33, 40.66], [0.1, 1.55, 39.81], [3.52, 3.58, 38.95], [0.9, 2.67, 38.42], [2.71, 2.46, 37.57], [1.92, 4.1, 36.76], [1.92, 1.36, 36.17], [0.09, 1.54, 35.37], [3.48, 3.55, 34.51], [0.86, 2.61, 33.96], [2.68, 2.4, 33.12], [1.81, 3.98, 32.35], [1.95, 1.36, 31.63], [0.12, 1.54, 30.83], [3.45, 3.55, 30.02], [1.07, 8.39, 43.0], [2.7, 7.93, 42.01], [1.92, 9.6, 41.19], [1.91, 6.83, 40.66], [0.1, 7.04, 39.81], [3.52, 9.08, 38.95], [0.9, 8.16, 38.42], [2.71, 7.96, 37.57], [1.92, 9.6, 36.76], [1.92, 6.86, 36.17], [0.11, 7.06, 35.34], [3.53, 9.09, 34.54], [0.92, 8.19, 33.95], [2.75, 8.01, 33.13], [1.99, 9.66, 32.29], [1.99, 6.89, 31.73], [0.12, 7.11, 31.01], [3.61, 9.07, 29.92]], "relaxed_positions_A": [[2.94, 2.51, 7.4], [0.98, 3.83, 7.63], [2.94, 5.24, 8.27], [2.95, 8.78, 7.97], [0.97, 8.96, 8.4], [0.98, 10.55, 9.11], [2.94, 1.13, 9.31], [0.98, 2.5, 9.53], [0.98, 7.91, 9.83], [2.94, 6.41, 10.14], [0.98, 5.17, 10.92], [0.99, 3.42, 11.21], [2.94, 2.94, 11.22], [2.94, 10.93, 11.47], [0.98, 9.54, 11.9], [2.94, 8.01, 12.21], [0.98, 3.0, 12.99], [2.94, 1.49, 13.3], [0.98, 0.09, 13.77], [0.98, 8.11, 14.02], [2.94, 7.63, 14.06], [2.94, 5.91, 14.54], [0.98, 4.45, 15.05], [2.94, 3.09, 15.21], [2.94, 8.59, 15.69], [0.98, 9.94, 15.85], [2.94, 0.41, 16.36], [2.94, 2.13, 16.84], [0.98, 2.61, 16.88], [0.98, 5.59, 17.13], [2.94, 6.99, 17.6], [0.98, 8.5, 17.9], [2.94, 2.49, 18.68], [0.98, 4.0, 18.99], [2.94, 5.41, 19.46], [2.94, 8.38, 19.71], [0.98, 8.87, 19.75], [0.98, 10.59, 20.23], [2.94, 1.05, 20.73], [0.98, 2.41, 20.9], [0.98, 7.91, 21.38], [2.94, 6.55, 21.54], [0.98, 5.09, 22.05], [0.98, 3.37, 22.53], [2.94, 2.88, 22.56], [2.94, 10.9, 22.82], [0.98, 9.5, 23.29], [2.94, 7.99, 23.59], [0.97, 2.88, 24.33], [2.91, 1.42, 24.7], [1.04, 10.97, 25.15], [0.99, 7.63, 25.32], [2.91, 7.58, 25.38], [3.2, 5.82, 25.37], [1.07, 4.78, 25.78], [2.59, 2.92, 26.89], [2.86, 8.63, 27.09], [0.77, 9.88, 27.92], [3.16, 0.56, 28.89], [2.85, 2.37, 28.62], [0.94, 2.37, 29.16], [1.5, 5.78, 27.67], [3.04, 6.99, 28.79], [0.88, 8.03, 29.37], [6.86, 2.51, 7.4], [4.9, 3.83, 7.63], [6.86, 5.24, 8.27], [6.87, 8.78, 7.97], [4.89, 8.96, 8.4], [4.9, 10.55, 9.11], [6.86, 1.13, 9.31], [4.9, 2.5, 9.53], [4.9, 7.91, 9.83], [6.86, 6.41, 10.14], [4.9, 5.17, 10.92], [4.91, 3.42, 11.21], [6.86, 2.94, 11.22], [6.86, 10.93, 11.47], [4.9, 9.54, 11.9], [6.86, 8.01, 12.21], [4.9, 3.0, 12.99], [6.86, 1.49, 13.3], [4.9, 0.09, 13.77], [4.9, 8.11, 14.02], [6.86, 7.63, 14.06], [6.86, 5.91, 14.54], [4.9, 4.45, 15.05], [6.86, 3.09, 15.21], [6.86, 8.59, 15.69], [4.9, 9.94, 15.85], [6.86, 0.41, 16.36], [6.86, 2.13, 16.84], [4.9, 2.61, 16.88], [4.9, 5.59, 17.13], [6.86, 6.99, 17.6], [4.9, 8.5, 17.9], [6.86, 2.49, 18.68], [4.9, 4.0, 18.99], [6.86, 5.41, 19.46], [6.86, 8.38, 19.71], [4.9, 8.87, 19.75], [4.9, 10.59, 20.23], [6.86, 1.05, 20.73], [4.9, 2.41, 20.9], [4.9, 7.91, 21.38], [6.86, 6.55, 21.54], [4.9, 5.09, 22.05], [4.9, 3.37, 22.53], [6.86, 2.88, 22.56], [6.86, 10.9, 22.82], [4.9, 9.5, 23.29], [6.86, 7.99, 23.59], [4.91, 2.92, 24.38], [6.9, 1.37, 24.77], [4.85, 0.09, 25.22], [4.9, 8.22, 25.4], [6.79, 7.62, 25.4], [6.69, 5.88, 25.79], [4.81, 4.3, 26.41], [7.12, 3.49, 26.99], [6.89, 8.47, 27.08], [4.9, 9.99, 27.32], [6.95, 0.6, 27.23], [6.7, 2.13, 28.15], [4.91, 2.39, 27.92], [4.88, 5.74, 28.16], [7.15, 6.24, 28.37], [6.22, 9.86, 29.36], [3.8, 6.58, 42.96], [5.42, 6.11, 41.97], [4.65, 7.78, 41.14], [4.63, 5.02, 40.62], [2.83, 5.23, 39.77], [6.25, 7.27, 38.91], [3.63, 6.35, 38.37], [5.44, 6.14, 37.53], [4.64, 7.79, 36.72], [4.64, 5.04, 36.13], [2.82, 5.23, 35.31], [6.25, 7.29, 34.49], [3.63, 6.37, 33.92], [5.43, 6.16, 33.1], [4.67, 7.84, 32.28], [4.63, 5.03, 31.69], [2.78, 5.15, 31.03], [6.22, 7.25, 30.26], [3.8, 1.08, 42.96], [5.42, 0.62, 41.97], [4.65, 2.28, 41.14], [4.63, 10.51, 40.62], [2.83, 10.73, 39.77], [6.25, 1.77, 38.91], [3.63, 0.85, 38.37], [5.44, 0.65, 37.53], [4.64, 2.29, 36.72], [4.64, 10.54, 36.13], [2.84, 10.74, 35.32], [6.24, 1.77, 34.49], [3.64, 0.84, 33.92], [5.45, 0.64, 33.07], [4.6, 2.23, 32.23], [4.67, 10.57, 31.6], [2.82, 10.72, 30.77], [6.3, 1.79, 30.02], [6.41, 4.75, 42.96], [0.2, 4.28, 41.97], [7.26, 5.95, 41.14], [7.24, 3.18, 40.62], [5.44, 3.4, 39.77], [1.02, 5.43, 38.91], [6.24, 4.52, 38.37], [0.21, 4.31, 37.53], [7.26, 5.95, 36.72], [7.26, 3.21, 36.13], [5.43, 3.4, 35.31], [1.01, 5.43, 34.49], [6.21, 4.52, 33.93], [0.17, 4.3, 33.12], [7.26, 5.98, 32.37], [7.26, 3.23, 31.66], [5.42, 3.36, 30.92], [0.94, 5.46, 30.24], [6.41, 10.24, 42.96], [0.2, 9.78, 41.97], [7.26, 0.45, 41.14], [7.24, 8.68, 40.62], [5.44, 8.89, 39.77], [1.02, 10.93, 38.91], [6.24, 10.02, 38.37], [0.21, 9.81, 37.53], [7.26, 0.46, 36.72], [7.26, 8.71, 36.13], [5.45, 8.91, 35.32], [1.04, 10.95, 34.51], [6.27, 10.03, 33.92], [0.25, 9.86, 33.1], [7.28, 0.5, 32.3], [7.29, 8.78, 31.72], [5.51, 8.98, 30.84], [0.94, 10.85, 30.12], [1.19, 2.91, 42.96], [2.81, 2.45, 41.97], [2.03, 4.12, 41.14], [2.02, 1.35, 40.62], [0.21, 1.56, 39.77], [3.63, 3.6, 38.91], [1.01, 2.68, 38.37], [2.83, 2.48, 37.53], [2.03, 4.12, 36.72], [2.03, 1.38, 36.13], [0.21, 1.57, 35.33], [3.61, 3.59, 34.47], [0.99, 2.66, 33.93], [2.8, 2.44, 33.09], [1.9, 3.97, 32.24], [2.06, 1.34, 31.65], [0.26, 1.56, 30.85], [3.55, 3.53, 30.04], [1.19, 8.41, 42.96], [2.81, 7.95, 41.97], [2.03, 9.62, 41.14], [2.02, 6.85, 40.62], [0.21, 7.06, 39.77], [3.63, 9.1, 38.91], [1.01, 8.18, 38.37], [2.83, 7.98, 37.53], [2.03, 9.62, 36.72], [2.03, 6.88, 36.13], [0.22, 7.07, 35.31], [3.65, 9.13, 34.5], [1.04, 8.21, 33.92], [2.87, 8.02, 33.11], [2.1, 9.66, 32.28], [2.11, 6.9, 31.73], [0.24, 7.12, 31.01], [3.71, 9.08, 29.94]], "largest_force_eV_per_A": 0.126}, "notes_on_the_results": {"warnings": ["The joined cell has rearranged, moving an atom of O in La₂TiO₅ by 1.9 Å, and another search could end elsewhere."]}, "run_times": ["structure search with the learned potential PET-MAD and D3 (236 atoms): 1,088 s on 16 vCPUs (AMD EPYC).", "r²SCAN+rVV10 potentials and edges of a bulk crystal in our DFT code (32 atoms): 9 s on 16 vCPUs (AMD EPYC).", "HSE06 band edges of a bulk crystal in our DFT code (32 atoms): 17 s on 60 vCPUs (AMD EPYC).", "r²SCAN+rVV10 relaxation of a slab in our DFT code, 11 runs (108 to 236 atoms): 123 to 3,840 s each on 16 vCPUs (AMD EPYC, Intel Xeon).", "r²SCAN+rVV10 single point of a slab in our DFT code, 3 runs (236 atoms): 524 to 1,461 s each on 60 vCPUs (Intel Xeon).", "r²SCAN+rVV10 single point of a slab in our DFT code, 4 runs (108 to 128 atoms): 141 to 357 s each on 16 vCPUs (AMD EPYC, Intel Xeon)."]}